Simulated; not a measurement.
{"formula": "Ba2SnOF6", "space_group": "Cc", "property": "effective masses", "method": {"name": "r²SCAN without spin–orbit coupling or phonons, as the bare bands' conductivity masses, averaged over each edge's carriers at 300 K", "program": "The DFT code and BoltzTraP2 26.3.1", "known_error": "We have no test on bands as narrow as its holes', whose masses depend strongly on the functional, and whose real carriers often hop as small polarons, while in our tests the electrons' masses of 12 semiconductors were 8% off HSE06's."}, "notes": ["A carrier's mass is the harmonic mean over directions.", "The distance to the next band is the least at one k-point, among the states within 0.1 eV of the edge.", "A density-of-states mass gives the effective density of states at 300 K, and can lie under the conductivity mass where a band isn't parabolic.", "Coordinates of k are in the reciprocal axes of the conventional cell.", "The remaining notes are on the crystal's structure and ground state.", "The gap of a halide in r²SCAN is typically 25 to 35% too narrow, by our tests."], "values": {"electron_mass_mₑ": 0.71, "electron_masses_by_direction_mₑ": {"at 2° from c": 0.56, "at 2° from the normal to the bc plane": 0.81, "along b": 0.82}, "electron_density_of_states_mass_mₑ": 0.7, "effective_density_of_conduction_states_at_300_K_per_cm3": 1.5e+19, "conduction_bottom_at": "Γ", "distance_to_the_next_conduction_band_eV": 2.62, "hole_mass_mₑ": 7.4, "hole_masses_by_direction_mₑ": {"at 6° from c": 4.0, "at 6° from the normal to the bc plane": 12, "along b": 14}, "hole_density_of_states_mass_mₑ": 6.5, "effective_density_of_valence_states_at_300_K_per_cm3": 4.2e+20, "valence_top_at": "zone-boundary point k = (0, 1, 0)", "distance_to_the_next_valence_band_eV": 0.14}, "structure": {"cell": {"a": 11.584, "b": 9.526, "c": 7.206, "beta": 126.39}, "sites": [["Ba", "4a", 0, 0.1172, 0], ["Ba", "4a", 0.2077, 0.3252, 0.6569], ["Sn", "4a", 0.3835, 0.0018, 0.5587], ["O", "4a", 0.3818, 0.0805, 0.8071], ["F", "4a", 0.0113, 0.1416, 0.379], ["F", "4a", 0.0715, 0.4003, 0.1879], ["F", "4a", 0.1883, 0.0905, 0.8976], ["F", "4a", 0.2838, 0.1834, 0.3826], ["F", "4a", 0.3218, 0.4603, 0.0492], ["F", "4a", 0.4918, 0.1723, 0.2355]], "relaxed_in": "r²SCAN", "starting_structure": "a guess, made by putting other elements into another crystal's structure, and relaxing or resizing it with learned potentials"}, "ground_state": {"method": "r²SCAN", "program": "dft", "energy_above_hull_meV_per_atom": 4, "magnetic_order": "none"}, "run_times": {"this_property": ["r²SCAN single point with band energies, 5 runs (20 atoms, 32 k-points): from 18 s (bands at 55 k-points) to 63 s (bands at 320 k-points) on 16 vCPUs (AMD EPYC), summing to 3.5 min.", "BoltzTraP2, band interpolation and Boltzmann transport (20 atoms, 6 bands, 479 irreducible k-points): 13 s on 4 vCPUs (Intel Xeon).", "Together these used 56 vCPU-minutes."]}}